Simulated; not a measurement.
{"formula": "La4Ag2In5", "space_group": "P2/m", "property": "plasma frequency and Fermi velocity", "method": {"name": "r²SCAN", "program": "The DFT code and BoltzTraP2 26.3.1", "known_error": "In our tests on 28 metals, its plasma frequencies missed the measured ones by 13% in the median and were mostly too high, most of all in the magnets Fe and FeSn, at 1.7 and 2.6 times the measured."}, "notes": ["BoltzTraP2 interpolated the bands from 1363 irreducible k-points. The sums over the Fermi surface are at 300 K, without spin–orbit coupling. The plasma frequency is Drude's, unscreened. All electrons are taken to have one mean free path λ, which isn't calculated. Correlations that make electrons heavier are left out.", "These are the figures of the magnetic order that is given, and can change much with that order."], "caution": "The crystal's structure or ground state is in some doubt; see the notes after the results.", "values": {"plasma_frequency_eV": 3.16, "rms_fermi_velocity_1e5_m_per_s": 3.68, "resistivity_times_mean_free_path_1e-16_ohm_m2": 19.9, "lowest_plasma_frequency_eV": 2.32, "highest_plasma_frequency_eV": 3.99, "resistivity_times_mean_free_path_along_best_axis_1e-16_ohm_m2": 13.6, "resistivity_times_mean_free_path_along_worst_axis_1e-16_ohm_m2": 31.6, "spin_polarisation_of_current_percent": -9}, "structure": {"cell": {"a": 8.036, "b": 3.692, "c": 10.418, "beta": 94.41}, "sites": [["La", "2m", 0.2314, 0, 0.5548], ["La", "2m", 0.3347, 0, 0.1201], ["Ag", "2n", 0.4413, 0.5, 0.367], ["In", "1b", 0, 0.5, 0], ["In", "2n", 0.0606, 0.5, 0.2952], ["In", "2n", 0.3026, 0.5, 0.8352]], "relaxed_in": "r²SCAN", "starting_structure": "a guess, made by putting other elements into a known structure and scaling its cell"}, "ground_state": {"method": "r²SCAN", "program": "dft", "energy_above_hull_meV_per_atom": 114, "magnetic_order": "ferromagnetic", "kind_of_order_is_decided_in_this_method": false}, "notes_on_the_results": {"notes": ["The plasma frequency is 3.99 eV along b, 2.94 along [10−1] and 2.32 at 15° from [101], with a root mean square of 3.16.", "The resistivity times λ is 13.6 × 10⁻¹⁶ Ω m² along b, 21.8 at 4° from [10−1] and 31.6 at 11° from [101], with a harmonic mean of 19.9.", "The mean plasma frequency is 2.13 eV for the majority spin and 2.33 eV for the minority spin, which add in squares. In these sums the two spins have 0.43 and 0.36 states per eV and atom, with root-mean-square velocities of 3.35 and 4.03 × 10⁵ m/s. With one relaxation time, the current's spin polarisation is 9%, in favour of the minority spin.", "The remaining notes are on the crystal's structure and ground state.", "The crystal's relaxation moved far from the starting structure.", "The magnetic order is undecided, since the lowest states are too close to rank with confidence. DFT often gives a metal weak moments that the real one lacks, so this one's may not be real."]}, "run_times": {"this_property": ["r²SCAN single point with band energies, 8 runs (11 atoms, 280 k-points, spin-polarised): from 47 s (bands at 78 k-points) to 1.8 min (bands at 681 k-points) on 16 vCPUs (AMD EPYC), summing to 9.4 min.", "BoltzTraP2, band interpolation and Boltzmann transport, 4 runs (11 atoms): from 4 s (18 bands, 78 irreducible k-points) to 12 s (18 bands, 1,363 irreducible k-points) on 4 vCPUs (AMD EPYC), summing to 25 s.", "Together these used 2.5 vCPU-hours."]}}